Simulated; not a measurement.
{"material": "P4/mmm NbRu(101) on P4₂/mnm MgSb₂O₆(100)", "family": "metals on semiconductors and insulators", "design": {"substrate": "MgSb2O6", "film": "NbRu", "fit": 1}, "method": "One abrupt interface between two stoichiometric slabs in vacuum, at 0 K, with the film strained to the substrate. Indices are on the axes of each space group's standard setting. Each crystal was relaxed beforehand in r²SCAN+rVV10 in VASP. The learned potential PET-MAD ranked its faces and endings, and with D3 chose the arrangement, and but for magnetic metals and some other magnets set the film's thinning and inner displacements and each slab's far face, which DFT holds as they are. r²SCAN+rVV10 in our DFT code (PAW, 480 eV, dipole correction) relaxed up to 6 Å on each side of the interface, and the same atoms of each slab alone, for up to three pairs of endings. The values are those of the pair with the highest work of separation less the cost of its two cuts, which is the potential's less what the bare slabs gain in DFT. Band edges are those of the unstrained bulk crystals in HSE06, plus any spin–orbit shift from r²SCAN in VASP, lined up by the atoms' potentials in each slab's middle, and followed to the interface along any field there.", "check_against_measurements": {"summary": "The barriers were compared with published measurements on 249 pairs, whatever face was measured and with a pair's two barriers related by its measured gap, and were 0.45 eV off for electrons and 0.53 for holes (root mean square), with the largest misses on wide gaps. Their differences between two substrates under one metal beat predicting none, though for electrons only narrowly without the gaps of over 5 eV, but those between two metals on one substrate didn't: they were 0.44 eV off against 0.38, though 70% of those measured at 0.2 eV or more had the right sign. The works were compared with those of 62 pairs, mostly from liquid drops on ceramics or glass and then raised by 28% (the median by which the solid metals' calculated surface energies exceed their liquids' measured surface tensions), and were 0.76 J/m² too high on average, most of all on nitrides, SiC and diamond, and their differences were worse than predicting none (1.04 against 0.54 J/m²). The dipole is unchecked. Where two metals' barriers were calculated to differ by 0.65 eV or more, the measured difference was typically a third of that, so a ranking of metals is the calculation's, and may not hold in real contacts. The 25 electron barriers that were calculated at 0.6 eV or less, with 1.5 eV or more for holes, were 0.5 eV too low on average. About a fifth of the library was added after this comparison: most of its magnets, ordered alloys and semimetals, every crystal of over 24 atoms, and those with Pr, Nd or a noble gas. Eleven electron barriers with those metals, seven of them Cr's, were then 0.77 eV off, or 0.43 without Cr on BN, which was 2.2 eV too low. Three more were stopped unfinished.", "properties": {"electron barrier": {"bar": "missed, with an error in a change of substrate of 0.63 eV, against a bar of 0.40 and 1.31 for predicting no change", "least_change_taken_as_resolved": "0.65 eV"}, "hole barrier": {"bar": "missed, with an error in a change of substrate of 0.80 eV, against a bar of 0.40 and 1.71 for predicting no change", "least_change_taken_as_resolved": "0.8 eV"}}, "failed": {"a barrier's change between two metals on one substrate": "an error of 0.44 eV, against a bar of 0.40 and 0.38 for predicting no change", "work of separation": "an error in a change of 1.04 J/m², against a bar of 0.45 and 0.54 for predicting no change"}}, "known_limit": "Against measurements of liquid metals on crystals with a gap, this method's works of separation did worse than predicting no change. They are those of ideal, clean faces, and can be many times the measured ones, above all on diamond, SiC and nitrides.", "warnings": ["Nothing tests how far the two crystals would react in time, or whether this interface could be grown. Other faces, endings or oxygen contents can give very different values."], "caution": "Some of these results are doubtful; see the notes after them.", "substrate": {"formula": "MgSb2O6", "space_group": "P4_2/mnm", "lattice_lengths_A": [4.65, 4.65, 9.254], "face": "(100)", "cells_in_the_ending": 1, "outer_planes_before_relaxing": "O₃, MgSb₂ at 0.9 Å, O₃ at 1.8 Å, O₃ at 2.3 Å", "on_the_relaxed_bare_face": "each element's outermost atom lies at a depth of 0.0 Å for O, 1.0 Å for Mg and 1.1 Å for Sb", "hse06_gap_eV": 3.27, "r2scan_rvv10_gap_without_spin_orbit_coupling_eV": 2.16, "spin_orbit_coupling_included": true, "bare_ionisation_energy_eV": 9.53, "bare_electron_affinity_eV": 6.26}, "film": {"formula": "NbRu", "space_group": "P4/mmm", "lattice_lengths_A": [3.039, 3.039, 3.399], "face": "(101)", "cells_in_the_ending": 1, "outer_planes_before_relaxing": "NbRu, NbRu at 2.3 Å", "on_the_relaxed_bare_face": "each element's outermost atom lies at a depth of 0.0 Å for Nb and 0.2 Å for Ru", "note": "The lattice lengths are the unstrained crystal's, and the bare levels the strained film's.", "bare_work_function_eV": 4.48}, "fit": "3 cells of NbRu(101) on 1 of MgSb₂O₆(100), with [10-1] along [010], in 43.0 Å² and 108 atoms; the film is strained by +2.0% and +1.5% in the plane and −2.2% along its normal", "values": {"electron_barrier_eV": -0.23, "hole_barrier_eV": 3.51, "work_of_separation_J_per_m2": 3.97, "shortest_distance_across_A": 2.11, "interface_dipole_eV": -1.55}, "standard_errors": {"electron_barrier_eV": 0.23, "hole_barrier_eV": 0.23, "interface_dipole_eV": 0.23}, "definitions": {"electron_barrier_eV": "The substrate's conduction edge less the Fermi level.", "hole_barrier_eV": "The Fermi level less the substrate's valence edge.", "work_of_separation_J_per_m2": "The energy to part the interface into two relaxed slabs, with the film still strained.", "shortest_distance_across_A": "The shortest distance between an atom of the substrate and one of the film.", "interface_dipole_eV": "How far joining raises the film's levels against the substrate's, from where a common vacuum level puts them.", "standard_errors": "Rough allowances for tied endings, a field in a slab, charge in r²SCAN's bands or a semimetal's gap on the k-mesh. They aren't statistical, and leave out the method's own error."}, "search": ["the learned potential PET-MAD, with D3's dispersion, relaxed 32 placings, and has a work of separation of 4.26 J/m² for this one", "MgSb₂O₆ ends, before relaxing and in one cell of its face, in O₃, MgSb₂ at 0.9 Å, O₃ at 1.8 Å, O₃ at 2.3 Å", "NbRu ends, before relaxing and in one cell of its face, in NbRu, NbRu at 2.3 Å"], "other_endings": [], "bonding": "shortest distance across 2.11 Å (Nb–O, the film's atom first); contacts within 1.17 times their covalent radii and 0.7 Å of both atoms' shortest: Nb–O 13.9 per nm² at 2.11–2.22 Å, Ru–O 7.0 per nm² at 2.13–2.15 Å", "structure": {"cell_A": [[4.65, 0.0, 0.0], [0.0, 9.254, 0.0], [0.0, 0.0, 44.8]], "symbols": "O O O Mg Sb Sb O O O O O O Mg Sb Sb O O O O O O Mg Sb Sb O O O O O O Mg Sb Sb O O O O O O Mg Sb Sb O O O O O O Mg Sb Sb O O O O O O Mg Sb Sb O O O O O O Mg Sb Sb O O O Nb Ru Nb Ru Nb Ru Nb Ru Nb Ru Nb Ru Nb Ru Nb Ru Nb Ru Nb Ru Nb Ru Nb Ru Nb Ru Nb Ru Nb Ru Nb Ru Nb Ru Nb Ru", "substrate_atoms": 72, "positions_from_the_learned_potential_A": [[2.92, 6.29, 6.87], [2.92, 2.96, 6.87], [3.15, 9.25, 7.0], [2.37, 4.63, 7.85], [2.41, 1.56, 7.98], [2.41, 7.7, 7.98], [1.31, 9.25, 8.71], [1.27, 3.02, 8.82], [1.27, 6.24, 8.82], [3.68, 7.7, 9.46], [3.68, 1.56, 9.46], [3.7, 4.63, 9.42], [0.02, 0.0, 10.34], [4.64, 6.17, 10.31], [4.64, 3.08, 10.31], [0.89, 4.63, 11.19], [0.94, 1.59, 11.22], [0.94, 7.67, 11.22], [3.26, 6.21, 11.74], [3.26, 3.04, 11.74], [3.22, 0.0, 11.77], [2.33, 4.63, 12.65], [2.33, 1.55, 12.65], [2.33, 7.7, 12.65], [1.44, 0.0, 13.54], [1.4, 3.04, 13.57], [1.4, 6.21, 13.57], [3.73, 7.67, 14.06], [3.73, 1.59, 14.06], [3.76, 4.63, 14.09], [0.0, 0.0, 14.98], [0.0, 6.18, 14.98], [0.0, 3.08, 14.98], [0.89, 4.63, 15.87], [0.92, 1.59, 15.9], [0.92, 7.67, 15.9], [3.25, 6.21, 16.38], [3.25, 3.04, 16.38], [3.21, 0.0, 16.41], [2.33, 4.63, 17.3], [2.33, 1.55, 17.3], [2.33, 7.7, 17.3], [1.44, 0.0, 18.19], [1.4, 3.04, 18.22], [1.4, 6.21, 18.22], [3.73, 7.67, 18.71], [3.73, 1.59, 18.71], [3.76, 4.63, 18.74], [0.0, 0.0, 19.63], [0.0, 6.18, 19.63], [0.0, 3.08, 19.63], [0.86, 4.63, 20.56], [0.88, 1.6, 20.62], [0.88, 7.66, 20.62], [3.23, 6.21, 21.06], [3.23, 3.04, 21.06], [3.18, 0.0, 21.01], [2.3, 4.63, 21.97], [2.34, 1.54, 21.94], [2.34, 7.72, 21.94], [1.5, 0.0, 22.88], [1.51, 3.0, 23.04], [1.5, 6.26, 23.04], [3.79, 7.8, 23.34], [3.79, 1.45, 23.34], [3.91, 4.63, 23.21], [0.18, 0.0, 24.33], [4.55, 6.22, 24.24], [4.55, 3.04, 24.24], [1.56, 4.62, 25.58], [1.44, 1.45, 25.53], [1.44, 7.79, 25.53], [0.65, 3.09, 37.93], [3.0, 4.63, 37.72], [2.97, 3.09, 35.69], [0.66, 4.63, 35.75], [0.58, 3.08, 33.47], [2.91, 4.63, 33.47], [2.83, 3.08, 31.18], [0.58, 4.63, 31.38], [0.09, 3.09, 29.11], [2.34, 4.62, 28.89], [2.45, 3.07, 26.66], [4.62, 4.62, 27.07], [0.65, 6.17, 37.93], [3.0, 7.71, 37.72], [2.97, 6.17, 35.69], [0.66, 7.71, 35.75], [0.58, 6.17, 33.47], [2.91, 7.71, 33.47], [2.83, 6.17, 31.18], [0.57, 7.71, 31.39], [0.09, 6.15, 29.11], [2.33, 7.69, 28.91], [2.44, 6.2, 26.66], [4.56, 7.73, 27.03], [0.65, 0.0, 37.93], [3.0, 1.54, 37.72], [2.97, 0.0, 35.69], [0.66, 1.54, 35.75], [0.58, 9.25, 33.47], [2.91, 1.54, 33.47], [2.83, 9.25, 31.18], [0.57, 1.54, 31.39], [0.09, 9.25, 29.09], [2.33, 1.54, 28.91], [2.4, 0.01, 26.7], [4.56, 1.5, 27.03]], "relaxed_positions_A": [[2.92, 6.29, 6.87], [2.92, 2.96, 6.87], [3.15, 9.25, 7.0], [2.37, 4.63, 7.85], [2.41, 1.56, 7.98], [2.41, 7.7, 7.98], [1.31, 9.25, 8.71], [1.27, 3.02, 8.82], [1.27, 6.24, 8.82], [3.68, 7.7, 9.46], [3.68, 1.56, 9.46], [3.7, 4.63, 9.42], [0.02, 0.0, 10.34], [4.64, 6.17, 10.31], [4.64, 3.08, 10.31], [0.89, 4.63, 11.19], [0.94, 1.59, 11.22], [0.94, 7.67, 11.22], [3.26, 6.21, 11.74], [3.26, 3.04, 11.74], [3.22, 0.0, 11.77], [2.33, 4.63, 12.65], [2.33, 1.55, 12.65], [2.33, 7.7, 12.65], [1.44, 0.0, 13.54], [1.4, 3.04, 13.57], [1.4, 6.21, 13.57], [3.73, 7.67, 14.06], [3.73, 1.59, 14.06], [3.76, 4.63, 14.09], [0.0, 0.0, 14.98], [0.0, 6.18, 14.98], [0.0, 3.08, 14.98], [0.89, 4.63, 15.87], [0.92, 1.59, 15.9], [0.92, 7.67, 15.9], [3.25, 6.21, 16.38], [3.25, 3.04, 16.38], [3.21, 0.0, 16.41], [2.33, 4.63, 17.3], [2.33, 1.55, 17.3], [2.33, 7.7, 17.3], [1.44, 0.0, 18.19], [1.4, 3.04, 18.22], [1.4, 6.21, 18.22], [3.73, 7.67, 18.71], [3.73, 1.59, 18.71], [3.76, 4.63, 18.74], [0.0, 0.0, 19.63], [0.0, 6.18, 19.63], [0.0, 3.08, 19.63], [0.88, 4.63, 20.53], [0.9, 1.6, 20.59], [0.9, 7.66, 20.59], [3.24, 6.22, 21.02], [3.24, 3.03, 21.02], [3.16, -0.0, 21.0], [2.3, 4.63, 21.95], [2.35, 1.54, 21.94], [2.35, 7.72, 21.94], [1.48, -0.0, 22.87], [1.5, 2.99, 22.99], [1.5, 6.26, 22.99], [3.79, 7.8, 23.32], [3.79, 1.45, 23.32], [3.91, 4.63, 23.17], [0.2, 0.0, 24.35], [4.54, 6.21, 24.23], [4.54, 3.05, 24.23], [1.49, 4.62, 25.66], [1.41, 1.47, 25.6], [1.41, 7.78, 25.6], [0.66, 3.09, 38.0], [3.01, 4.63, 37.8], [2.98, 3.09, 35.77], [0.67, 4.63, 35.82], [0.59, 3.08, 33.55], [2.92, 4.63, 33.55], [2.84, 3.08, 31.24], [0.59, 4.63, 31.49], [0.1, 3.09, 29.19], [2.32, 4.62, 28.98], [2.45, 3.07, 26.73], [4.59, 4.62, 27.15], [0.66, 6.17, 38.0], [3.01, 7.71, 37.8], [2.98, 6.17, 35.77], [0.67, 7.71, 35.82], [0.59, 6.17, 33.55], [2.92, 7.71, 33.55], [2.84, 6.17, 31.24], [0.58, 7.71, 31.49], [0.1, 6.16, 29.19], [2.3, 7.71, 28.98], [2.45, 6.18, 26.73], [4.54, 7.75, 27.09], [0.66, 0.0, 38.0], [3.01, 1.54, 37.8], [2.98, 0.0, 35.77], [0.67, 1.54, 35.82], [0.59, 9.25, 33.55], [2.92, 1.54, 33.55], [2.84, 9.25, 31.24], [0.58, 1.54, 31.49], [0.07, 9.25, 29.18], [2.3, 1.54, 28.98], [2.42, -0.0, 26.76], [4.54, 1.5, 27.09]], "largest_force_eV_per_A": 0.041}, "notes_on_the_results": {"warnings": ["The Fermi level has reached r²SCAN's own conduction band, whose carriers hold it back, so the barriers are less sure. The edges are read just behind the relaxed atoms.", "A negative barrier's size isn't reliable, since the edges were corrected after the charge had settled, and the k-mesh misses the band's extremum. It means that there is little or no barrier, and that the other is about the gap.", "The crystals have begun to react or mix, and the values include that. These atoms have lost at least half of their shortest bonds to their own crystal, and are bonded to the other: 1 O of MgSb₂O₆ (from Sb to Nb)."]}, "run_times": ["structure search with the learned potential PET-MAD and D3 (108 atoms): 186 s on 16 vCPUs (AMD EPYC).", "r²SCAN+rVV10 potentials and edges of a bulk crystal in our DFT code (18 atoms): 7 s on 16 vCPUs (AMD EPYC).", "HSE06 band edges of a bulk crystal in our DFT code (18 atoms): 8 s on 16 vCPUs (AMD EPYC).", "r²SCAN+rVV10 relaxation of a slab in our DFT code, 3 runs (36 to 108 atoms): 36 to 192 s each on 16 vCPUs (AMD EPYC, Intel Xeon).", "r²SCAN+rVV10 single point of a slab in our DFT code, 3 runs (36 to 108 atoms): 40 to 352 s each on 16 vCPUs (AMD EPYC, Intel Xeon)."]}